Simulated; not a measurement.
{"series": "Ordered monolayers: R = 12,12,12-trifluorododecyl; bare Ta(110); 3.72 molecules per nm²", "what_changes": "the head", "about": "These values are gathered from the members' own records, and the series may have further members that aren't given here. A pair of members is compared in the methods that have both. The methods disagree on it if two put it in opposite orders, each by more than any stated margin, and it's otherwise too close to tell if one is within that margin. Signs are counted likewise. A percentage is null where the mean size is within the margin. Agreement between methods doesn't show that they're right.", "quantities": [{"quantity": "the energy of the equation, per molecule, in eV", "methods_and_checks": ["Plane-wave PAW DFT in VASP 6.6.1, at 0 K with no vibrations. rev-vdW-DF2 relaxed the structures, and r²SCAN+rVV10, optB88-vdW and BEEF-vdW are single points on those. These calculations missed our marks against measured monolayers, as their changes of work function are off by 69 to 87%, mostly too negative, and their energies are unchecked. A second, harder search of 55 random layers found a packing over 0.1 eV lower for 3 of them, by up to 0.3 eV (16%). It moved their changes of work function, which depend strongly on the packing, by about 0.14 eV (12%) on average, and by up to 1.6 eV."], "members": [{"member": "R–COOH → RCOO* + ½ H₂", "note": "A carboxylate has bent over, and binds through its carbon too, with two single C–O bonds. Its dipole is unlike the upright form's.", "rev-vdW-DF2": -4.48, "r²SCAN+rVV10": -4.9, "optB88-vdW": -4.92, "BEEF-vdW": -3.8}, {"member": "R–PO(OH)₂ → RPO₃H* + ½ H₂", "rev-vdW-DF2": -4.03, "r²SCAN+rVV10": -4.33, "optB88-vdW": -4.58, "BEEF-vdW": -3.52}, {"member": "R–SH → RS* + ½ H₂", "rev-vdW-DF2": -3.82, "r²SCAN+rVV10": -4.15, "optB88-vdW": -4.14, "BEEF-vdW": -3.42}], "agreement": {"margin": 0.1, "all methods": {"on_each_member's_sign": {"agree": 3, "disagree": 0}, "on_each_pair's_order": {"agree": 2, "disagree": 0, "too_close_to_tell": 1}}, "r²SCAN+rVV10 against rev-vdW-DF2": {"on_each_member's_sign": {"agree": 3, "disagree": 0}, "on_each_pair's_order": {"agree": 3, "disagree": 0}, "mean_difference": -0.35, "mean_absolute_difference_as_percent_of_the_mean_size": 8.5, "mean_absolute_difference_in_changes_between_members_as_percent_of_their_mean_size": 18.2}, "optB88-vdW against rev-vdW-DF2": {"on_each_member's_sign": {"agree": 3, "disagree": 0}, "on_each_pair's_order": {"agree": 3, "disagree": 0}, "mean_difference": -0.437, "mean_absolute_difference_as_percent_of_the_mean_size": 10.6, "mean_absolute_difference_in_changes_between_members_as_percent_of_their_mean_size": 34.8}, "BEEF-vdW against rev-vdW-DF2": {"on_each_member's_sign": {"agree": 3, "disagree": 0}, "on_each_pair's_order": {"agree": 2, "disagree": 0, "too_close_to_tell": 1}, "mean_difference": 0.53, "mean_absolute_difference_as_percent_of_the_mean_size": 12.9, "mean_absolute_difference_in_changes_between_members_as_percent_of_their_mean_size": 42.4}}}, {"quantity": "the change of work function, in eV", "methods_and_checks": ["Plane-wave PAW DFT in VASP 6.6.1, at 0 K with no vibrations. rev-vdW-DF2 relaxed the structures, and r²SCAN+rVV10, optB88-vdW and BEEF-vdW are single points on those. These calculations missed our marks against measured monolayers, as their changes of work function are off by 69 to 87%, mostly too negative, and their energies are unchecked. A second, harder search of 55 random layers found a packing over 0.1 eV lower for 3 of them, by up to 0.3 eV (16%). It moved their changes of work function, which depend strongly on the packing, by about 0.14 eV (12%) on average, and by up to 1.6 eV."], "members": [{"member": "R–COOH → RCOO* + ½ H₂", "note": "A carboxylate has bent over, and binds through its carbon too, with two single C–O bonds. Its dipole is unlike the upright form's.", "rev-vdW-DF2": -0.28, "r²SCAN+rVV10": -0.44, "optB88-vdW": -0.22, "BEEF-vdW": -0.18}, {"member": "R–PO(OH)₂ → RPO₃H* + ½ H₂", "rev-vdW-DF2": -0.89, "r²SCAN+rVV10": -1.07, "optB88-vdW": -0.86, "BEEF-vdW": -0.82}, {"member": "R–SH → RS* + ½ H₂", "rev-vdW-DF2": -1.17, "r²SCAN+rVV10": -1.32, "optB88-vdW": -1.14, "BEEF-vdW": -1.09}], "agreement": {"margin": 0.3, "all methods": {"on_each_member's_sign": {"agree": 2, "disagree": 0, "too_close_to_tell": 1}, "on_each_pair's_order": {"agree": 2, "disagree": 0, "too_close_to_tell": 1}}, "r²SCAN+rVV10 against rev-vdW-DF2": {"on_each_member's_sign": {"agree": 2, "disagree": 0, "too_close_to_tell": 1}, "on_each_pair's_order": {"agree": 2, "disagree": 0, "too_close_to_tell": 1}, "mean_difference": -0.163, "mean_absolute_difference_as_percent_of_the_mean_size": 20.9, "mean_absolute_difference_in_changes_between_members_as_percent_of_their_mean_size": 3.4}, "optB88-vdW against rev-vdW-DF2": {"on_each_member's_sign": {"agree": 2, "disagree": 0, "too_close_to_tell": 1}, "on_each_pair's_order": {"agree": 2, "disagree": 0, "too_close_to_tell": 1}, "mean_difference": 0.04, "mean_absolute_difference_as_percent_of_the_mean_size": 5.1, "mean_absolute_difference_in_changes_between_members_as_percent_of_their_mean_size": 3.4}, "BEEF-vdW against rev-vdW-DF2": {"on_each_member's_sign": {"agree": 2, "disagree": 0, "too_close_to_tell": 1}, "on_each_pair's_order": {"agree": 2, "disagree": 0, "too_close_to_tell": 1}, "mean_difference": 0.0833, "mean_absolute_difference_as_percent_of_the_mean_size": 10.7, "mean_absolute_difference_in_changes_between_members_as_percent_of_their_mean_size": 3.4}}}]}